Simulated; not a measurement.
{"formula": "Lu6Si4O17", "space_group": "P2/c", "property": "Bader charges", "method": {"name": "r²SCAN, with Bader's analysis of the density", "program": "our DFT code", "known_error": "In our tests on over 100 crystals, our DFT code's and VASP's mean charges of an element differed by 0.01 e in the median, and by about 0.3 e at most, in perchlorates, where our DFT code's match a calculation with all the electrons."}, "notes": ["Sites are numbered by element in the order of the structure's list, and are given only where an element's atoms differ by 0.05 e or more.", "A Bader charge is not an oxidation state: in a salt it's usually smaller, and in an alloy it also counts how the atoms share the space.", "Our own script averages the atoms' charges, and gives any maximum of the density on a bond between two like atoms of a non-metal or metalloid to those atoms.", "The remaining notes are on the crystal's structure and ground state.", "The gap in r²SCAN is typically 20 to 30% too narrow, by our tests."], "values": {"mean_charges_e": {"Lu": 2.25, "Si": 3.32, "O": -1.58}, "charges_of_unlike_sites_e": {"O1": -1.7, "O2": -1.59, "O3": -1.59, "O4": -1.58, "O5": -1.59, "O6": -1.59, "O7": -1.6, "O8": -1.59, "O9": -1.43}, "mean_basin_volumes_Å3": {"Lu": 12.2, "Si": 2.8, "O": 15.2}}, "structure": {"cell": {"a": 10.612, "b": 6.734, "c": 10.361, "beta": 112.04}, "sites": [["Lu", "4g", 0.0745, 0.1557, 0.4277], ["Lu", "4g", 0.3264, 0.4013, 0.6989], ["Lu", "4g", 0.4531, 0.2526, 0.0339], ["Si", "4g", 0.1139, 0.3664, 0.8952], ["Si", "4g", 0.2773, 0.0793, 0.2356], ["O", "2e", 0, 0.5466, 0.25], ["O", "4g", 0.0565, 0.1696, 0.9455], ["O", "4g", 0.1335, 0.1427, 0.2477], ["O", "4g", 0.1432, 0.4524, 0.5066], ["O", "4g", 0.2531, 0.3296, 0.8692], ["O", "4g", 0.2565, 0.0983, 0.6227], ["O", "4g", 0.3478, 0.2709, 0.1909], ["O", "4g", 0.3902, 0.0186, 0.3875], ["O", "4g", 0.4813, 0.4162, 0.61]], "relaxed_in": "r²SCAN", "starting_structure": "a guess, made by putting other elements into another crystal's structure, and relaxing or resizing it with learned potentials"}, "ground_state": {"method": "r²SCAN", "program": "our DFT code", "energy_above_hull_meV_per_atom": 2, "magnetic_order": "none"}, "run_times": {"this_property": ["Our DFT code, r²SCAN single point with Bader charges (54 atoms, 60 k-points): 65 s on 16 vCPUs (AMD EPYC)."]}}